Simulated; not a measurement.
{"property": "nucleation of a metal on a surface: a small cluster, flat against heaped", "metal": "Fe", "atoms": 4, "substrate": "monolayer 1T-PtSe₂", "series": ["Fe clusters on monolayer 1T-PtSe₂, by the number of atoms", "Clusters of 4 atoms on monolayer 1T-PtSe₂, by the metal", "Clusters of 4 Fe atoms, by the substrate"], "slab": "It's one free-standing layer. Its cell has 48 atoms.", "method": "Plane-wave PAW DFT, with a dipole correction, a 2×2 k-mesh and 0.03 eV of Gaussian smearing, from which the energies are extrapolated to none. r²SCAN+rVV10 (cutoff 570 eV) chose the structures. PBEsol (420 eV) and rev-vdW-DF2 (420 eV) relaxed those again wherever they give a value, with no wider search. Each of these has its own lattice constant. HSE06+D3(BJ) (420 eV) gives single points on r²SCAN+rVV10's structures. In the DFT code each final energy had a search for lower electronic states with collinear spins, which doesn't try every magnetic order. There is no spin–orbit, zero-point or thermal term, and no vibrations were calculated. The free atom is in each method's lowest state, which needn't be the real atom's.", "search": "The learned potentials PET-MAD-S v1.6.0 and PET-OMat-S v1.0.0 (with D3) and a third one relaxed 450 random, grown and altered starts, and any that split or came within 4.3 Å of its periodic image was dropped. r²SCAN+rVV10 at 450 eV on a 1×1 k-mesh shifted off Γ began to relax 25 of their low structures, and went on with 9, of which 3 had the full settings. A potential also chose some of the relaxations' steps, but every structure here ends on DFT's own forces (at most 0.06 eV/Å, or 0.08 in the other relaxed methods).", "definitions": "A cluster is heaped if an atom sits on top of others, or stands over 1.2 Å above one and clearly further from the slab, so an upright one counts. Any other is called flat, and can be tilted, puckered or even three-dimensional. Either may be a saddle. One under which a bond of the slab has parted counts apart, as reacted. Reactions, alloying and defects weren't searched for. But for their difference, the energies are of the lower of flat and heaped, and a positive binding is a gain.", "known_errors": "This method missed our own marks against measurements. In r²SCAN+rVV10, dimers' binding on metals had a median error of 47% (0.09 eV; always guessing the measured median gives 34%), too strong in 6 of 14, with the right sign in 10 of 11 changes over 0.1 eV. Lone atoms' binding, nearly all on metals, had a median error of 26% (0.53 eV; always guessing the measured median gives 15%), too strong in 21 of 26, with the right sign in 48 of 62 changes over 0.1 eV. Whether the flat cluster of six is the lower gave the observed wetting in 50 of 59 pairs, and wrongly said 'wets' in 9 and 'does not wet' in 0, while guessing that metals alone are wetted gets 50. No nitride, silica or passivated face was among these. A search of twice the effort from another seed, on 25 random pairs of this sort, ended over 0.1 eV lower for 8 of 129 structures and as much higher for 1 (by at most 1.2 eV, or 11% of that one's binding against free atoms). It found 6 forms that the first hadn't, and missed 3. With a denser mesh (and a metal one layer thicker) or a wider sheet, the binding per atom of 12 clusters of four against free atoms moved by at most 0.09 eV (2%). Heaped less flat moved by at most 0.11 eV (10% of its mean size), but for one case whose new search missed the lowest heap, by 2.0 eV.", "doubts": ["Some of these results are doubtful; see the notes after them."], "note": "Its flat form's atoms differ in height by 1.3 Å, so that form isn't a level layer.", "energies_eV": {"heaped less flat, for the whole cluster (positive if flat is lower)": {"r²SCAN+rVV10": -0.27, "PBEsol": -0.25, "HSE06+D3(BJ)": 0.18}, "binding per atom, against lone adatoms": {"r²SCAN+rVV10": 0.69, "PBEsol": 0.77, "HSE06+D3(BJ)": 0.49}, "binding of the last atom, against a lone adatom": {"r²SCAN+rVV10": 1.27, "PBEsol": 1.37}, "energy per atom over the bulk metal": {"r²SCAN+rVV10": 2.01, "PBEsol": 2.06}, "binding per atom, against free atoms": {"r²SCAN+rVV10": 2.87, "PBEsol": 3.59, "HSE06+D3(BJ)": 2.08}}, "agreement_on_the_sign": {"heaped less flat, for the whole cluster (positive if flat is lower)": "the methods disagree", "binding per atom, against lone adatoms": "all 3 methods agree"}, "changes_of_form": ["In rev-vdW-DF2 the heaped cluster reacted with the surface."], "reacted_over_the_lowest_intact_in_r²SCAN+rVV10_eV": -5.29, "structures_in_r²SCAN+rVV10": {"surface_cell_ang": [[14.74, 0.0], [7.37, 12.76]], "flat": {"shape": "three-dimensional", "raised_atoms": 0, "distances_between_neighbours_ang": [2.25, 2.37, 2.37, 2.37, 2.37], "each_atom's_nearest_in_the_slab_ang": ["Se 2.45, Se 2.51, Se 2.51, Pt 2.76", "Se 2.46, Se 2.51, Se 2.53, Pt 2.79", "Se 2.55", "Se 2.67, Se 2.70"], "heights_over_the_clean_slab's_highest_atom_but_H_ang": [1.33, 1.39, 2.66, 1.86], "largest_move_of_a_slab_atom_but_H_ang": 0.23, "bader_charge_e": 1.51, "atoms'_Hirshfeld_moments_muB": [3.1, 3.1, 3.4, 3.1], "moment_of_the_cell_muB": 13.5, "work_function_eV": 4.17, "binding_within_the_cluster_lifted_off_and_frozen_eV": 6.68, "binding_of_that_frozen_cluster_to_the_slab_eV": 4.54, "distance_to_its_periodic_image_ang": 11.0, "atoms_from_its_middle_ang": ["Fe 1.07 1.51 -0.48", "Fe -0.78 -1.69 -0.42", "Fe 0.77 -0.43 0.86", "Fe -1.06 0.61 0.05"], "nearest_slab_atoms_ang": ["Se -0.71 2.58 -1.77", "Se -2.57 -0.64 -1.75", "Se -0.77 -3.80 -1.79", "Se 1.21 -0.71 -1.64", "Se 2.91 2.59 -1.81", "Pt 1.11 1.54 -3.24", "Pt -0.74 -1.70 -3.21"]}, "heaped": {"shape": "three-dimensional", "raised_atoms": 1, "distances_between_neighbours_ang": [2.29, 2.32, 2.36, 2.43, 2.44, 2.48], "each_atom's_nearest_in_the_slab_ang": ["Se 2.39, Se 2.43", "Se 2.36, Se 2.41", "Se 3.74", "Se 2.35, Se 2.49, Pt 2.60"], "heights_over_the_clean_slab's_highest_atom_but_H_ang": [1.38, 1.59, 3.21, 1.08], "largest_move_of_a_slab_atom_but_H_ang": 0.74, "bader_charge_e": 1.57, "atoms'_Hirshfeld_moments_muB": [2.8, 2.9, 3.2, 3.0], "moment_of_the_cell_muB": 11.6, "work_function_eV": 4.06, "binding_within_the_cluster_lifted_off_and_frozen_eV": 7.61, "binding_of_that_frozen_cluster_to_the_slab_eV": 3.87, "distance_to_its_periodic_image_ang": 12.3, "atoms_from_its_middle_ang": ["Fe 1.19 0.66 -0.44", "Fe -1.15 0.87 -0.23", "Fe 0.12 -0.19 1.40", "Fe -0.16 -1.34 -0.73"], "nearest_slab_atoms_ang": ["Se -2.37 -0.82 -1.32", "Se 2.00 -1.03 -1.92", "Se 0.02 2.37 -1.70", "Pt 0.11 -2.01 -3.23", "Pt 1.86 1.20 -3.16", "Pt -1.89 1.21 -2.99", "Se 0.07 -4.04 -1.82", "Se 3.69 2.26 -1.81", "Se -3.71 2.34 -1.70"]}, "reacted": {"shape": "three-dimensional", "distances_between_neighbours_ang": [2.34, 2.55, 2.55, 2.78, 2.78], "each_atom's_nearest_in_the_slab_ang": ["Se 2.33, Pt 2.42, Pt 2.49, Pt 2.49", "Se 2.38, Se 2.38, Se 2.47, Pt 2.70", "Se 2.39, Se 2.48, Se 2.48", "Se 2.33, Pt 2.42, Pt 2.49, Pt 2.49"], "heights_over_the_clean_slab's_highest_atom_but_H_ang": [-0.18, 1.4, 0.96, -0.18], "slab_bonds_parted": {"Pt–Se": 6}, "largest_move_of_a_slab_atom_but_H_ang": 2.14, "bader_charge_e": 3.11, "atoms'_Hirshfeld_moments_muB": [3.2, -3.2, -3.1, 3.2], "moment_of_the_cell_muB": 0.0, "highest_filled_and_lowest_empty_level_on_the_mesh_from_the_vacuum_eV": [-5.2, -4.91], "distance_to_its_periodic_image_ang": 10.8, "atoms_from_its_middle_ang": ["Fe -0.99 -1.71 -0.68", "Fe -1.00 0.58 0.90", "Fe 0.99 -0.57 0.46", "Fe 0.99 1.71 -0.68"], "nearest_slab_atoms_ang": ["Se 1.02 1.61 1.65", "Se -0.88 -1.68 1.65", "Se 2.89 -1.67 -0.48", "Pt 1.01 3.76 -1.97", "Pt -2.75 -2.75 -1.96", "Se -2.75 1.59 -0.51", "Pt -0.87 0.50 -1.80", "Pt 0.98 -2.70 -1.84", "Pt 2.82 0.49 -1.84", "Se 2.81 2.58 -3.18", "Se -0.83 -3.72 -3.18", "Se -0.83 2.66 -3.22", "Se -2.72 -0.61 -3.22", "Se 0.94 -0.55 -3.09"]}}, "states_in_HSE06+D3(BJ)": {"flat": {"moment_of_the_cell_muB": 12.0, "highest_filled_and_lowest_empty_level_on_the_mesh_from_the_vacuum_eV": [-4.19, -4.09]}, "heaped": {"moment_of_the_cell_muB": 12.0, "highest_filled_and_lowest_empty_level_on_the_mesh_from_the_vacuum_eV": [-4.28, -3.86]}, "clean slab": {"band_edges_from_the_vacuum_on_a_3x3_mesh_through_Gamma_eV": [-6.08, -4.12]}, "D3's_part_of_heaped_less_flat_which_can_jump_with_coordination_eV": 0.31}, "lone_adatom": {"binding_against_the_free_atom_eV": {"r²SCAN+rVV10": 2.18, "PBEsol": 2.83, "rev-vdW-DF2": 2.34, "HSE06+D3(BJ)": 1.58}, "in_r²SCAN+rVV10": {"each_atom's_nearest_in_the_slab_ang": ["Se 2.42, Se 2.42, Se 2.43, Pt 2.75"], "heights_over_the_clean_slab's_highest_atom_but_H_ang": [1.27], "largest_move_of_a_slab_atom_but_H_ang": 0.15, "bader_charge_e": 0.65, "atoms'_Hirshfeld_moments_muB": [3.1], "moment_of_the_cell_muB": 3.5, "work_function_eV": 4.25}}, "free_atom's_unpaired_electrons": {"r²SCAN+rVV10": 4.0, "PBEsol": 4.0, "rev-vdW-DF2": 4.0, "HSE06+D3(BJ)": 4.0}, "bulk_metal_cohesive_energy_eV": {"r²SCAN+rVV10": 4.88, "PBEsol": 5.66, "rev-vdW-DF2": 5.03}, "clean_slab_in_r²SCAN+rVV10": {"band_edges_from_the_vacuum_on_a_3x3_mesh_through_Gamma_eV": [-5.95, -4.36]}, "other_runs": "Those of the lone adatom, the clean slab and the other references are in this pair's record of two atoms, and each smaller cluster's in its own.", "notes_on_the_results": {"doubts": ["With 2 Fe, a flat structure that was about 0.6 eV lower on the rough settings didn't keep that form as it was relaxed further. So the flat one that is left lies high, and the energies that would rest on it are left out.", "With 1, 2, 3 and 4 Fe a reacted structure lies lower in r²SCAN+rVV10, so the intact ones that the energies use are only metastable.", "The program questioned the state or energy of the flat cluster in HSE06+D3(BJ) (dispersion_reference_change) and the heaped cluster in HSE06+D3(BJ) (dispersion_reference_change)."]}, "run_times": ["relaxations with a learned potential, and not DFT, 5 runs (52 atoms): 1 to 33 s each on one shared H100.", "search for a cluster's structures on the learned potential PET-MAD-S v1.6.0 (52 atoms): 195 s on 8 vCPUs (Intel Xeon).", "search for a cluster's structures on the learned potential PET-OMat-S v1.0.0 (52 atoms): 264 s on 8 vCPUs (Intel Xeon).", "r²SCAN+rVV10 points of a first look at a cluster, in the DFT code, 11 runs (52 atoms): 12 to 18 s each on one H100.", "r²SCAN+rVV10 points of a first look at a cluster (first steps chosen on PET-MAD-S v1.6.0, corrected to them), in the DFT code, 9 runs (52 atoms): 19 to 28 s each on one H100.", "r²SCAN+rVV10 points of a first look at a cluster (first steps chosen on PET-OMat-S v1.0.0, corrected to them), in the DFT code, 5 runs (52 atoms): 18 to 21 s each on one H100.", "r²SCAN+rVV10 points that relax a cluster (first steps chosen on PET-OMat-S v1.0.0, corrected to them), in the DFT code, 3 runs (52 atoms): 33 to 49 s each on one H100.", "r²SCAN+rVV10 points that relax a cluster (first steps chosen on PET-MAD-S v1.6.0, corrected to them), in the DFT code, 3 runs (52 atoms): 60 to 72 s each on one H100.", "r²SCAN+rVV10 points that relax a cluster, in the DFT code, 3 runs (52 atoms): 16 to 21 s each on one H100.", "r²SCAN+rVV10 points that relax a cluster, with the search for lower states (first steps chosen on PET-OMat-S v1.0.0, corrected to them), in the DFT code (52 atoms): 100 s on one H100.", "r²SCAN+rVV10 points that relax a cluster, with the search for lower states, in the DFT code, 2 runs (52 atoms): 61 to 91 s each on one H100.", "PBEsol points that relax a cluster, with the search for lower states (first steps chosen on PET-OMat-S v1.0.0, corrected to them), in the DFT code (52 atoms): 68 s on one H100.", "rev-vdW-DF2 points that relax a cluster, with the search for lower states (first steps chosen on PET-OMat-S v1.0.0, corrected to them), in the DFT code (52 atoms): 58 s on one H100.", "HSE06+D3(BJ) single point of a cluster on its slab, with the search for lower states, in the DFT code, 2 runs (52 atoms): 177 to 206 s each on one H100.", "r²SCAN+rVV10 single points of a cluster lifted off its slab, with the search for lower states, in the DFT code, 2 runs (4 atoms): 22 to 25 s each on one H100.", "PBEsol points that relax a cluster, with the search for lower states, in the DFT code (52 atoms): 33 s on one H100.", "rev-vdW-DF2 points that relax a cluster, with the search for lower states, in the DFT code, 2 runs (52 atoms): 49 to 62 s each on one H100."]}